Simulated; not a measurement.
{"material": "I-43m Ca₄Al₆O₁₃(100) on I-4m2 KGa₃(112)", "family": "junctions of semiconductors and insulators", "design": {"substrate": "KGa3", "film": "Ca4Al6O13", "fit": 1}, "method": "One abrupt interface between two stoichiometric slabs in vacuum, at 0 K, with the film strained to the substrate. Indices are on the axes of each space group's standard setting. Each crystal was relaxed beforehand in r²SCAN+rVV10 in VASP. The learned potential PET-MAD ranked its faces and endings, and with D3 chose the arrangement, and but for magnetic metals and some other magnets set the film's thinning and inner displacements and each slab's far face, which DFT holds as they are. r²SCAN+rVV10 in our DFT code (PAW, 480 eV, dipole correction) relaxed up to 6 Å on each side of the interface, and the same atoms of each slab alone, for up to three pairs of endings. The values are those of the pair with the highest work of separation less the cost of its two cuts, which is the potential's less what the bare slabs gain in DFT. Band edges are those of the unstrained bulk crystals in HSE06, plus any spin–orbit shift from r²SCAN in VASP, lined up by the atoms' potentials in each slab's middle, and followed to the interface along any field there.", "check_against_measurements": {"summary": "The valence offsets were compared with published measurements on 103 pairs, whatever face was measured, and the conduction offsets on 40, many of them derived from measured gaps. They were 0.91 and 0.93 eV off (root mean square). Half of the valence offsets were within 0.38 eV, but 19 missed by over 1 eV, and the worst by 3.9 eV. Sorted afterwards, those with a face that is said to be made neutral by a partly filled plane, or with a warning of a field, did no better than predicting no change, and those with a gap of over 6 eV were about 1.2 eV off. The work and the dipole are unchecked. About a fifth of the library was added after this comparison: most of its magnets, ordered alloys and semimetals, every crystal of over 24 atoms, and those with Pr, Nd or a noble gas.", "properties": {"valence offset": {"bar": "missed, with a mean error in a change of 0.92 eV, against a bar of 0.35 and 1.76 for predicting no change", "least_change_taken_as_resolved": "0.95 eV"}, "conduction offset": {"bar": "missed, with a mean error in a change of 0.70 eV, against a bar of 0.35 and 1.42 for predicting no change", "least_change_taken_as_resolved": "0.95 eV"}}}, "known_limit": "Our DFT code often warns that a k-mesh, which is shifted off Γ, lacks the crystal's symmetry. For 107 bulk crystals with that warning, the HSE06 gaps were within 0.1 eV of VASP's. Its effect on the slabs is untested.", "warnings": ["Nothing tests how far the two crystals would react in time, or whether this interface could be grown. Other faces, endings or oxygen contents can give very different values."], "caution": "Some of these results are doubtful; see the notes after them.", "substrate": {"formula": "KGa3", "space_group": "I-4m2", "lattice_lengths_A": [6.18, 6.18, 14.661], "face": "(112)", "cells_in_the_ending": 1, "outer_planes_before_relaxing": "Ga, Ga at 0.5 Å, KGa at 0.9 Å, Ga at 1.5 Å (the cut goes through a plane of Ga₂, and leaves it partly filled, with Ga)", "on_the_relaxed_bare_face": "each element's outermost atom lies at a depth of 0.0 Å for Ga and 0.4 Å for K", "hse06_gap_eV": 0.52, "r2scan_rvv10_gap_without_spin_orbit_coupling_eV": 0.38, "spin_orbit_coupling_included": true, "bare_ionisation_energy_eV": 3.66, "bare_electron_affinity_eV": 3.14}, "film": {"formula": "Ca4Al6O13", "space_group": "I-43m", "lattice_lengths_A": [8.784, 8.784, 8.784], "face": "(100)", "cells_in_the_ending": 1, "outer_planes_before_relaxing": "CaO, Al at 1.0 Å, CaO₃ at 1.9 Å, O₂ at 2.4 Å (the cut goes through a plane of Ca₂O₄, and leaves it partly filled, with CaO)", "on_the_relaxed_bare_face": "each element's outermost atom lies at a depth of 0.0 Å for O, 0.3 Å for Ca and 0.6 Å for Al", "note": "The lattice lengths are the unstrained crystal's, and the bare levels the strained film's.", "hse06_gap_eV": 5.6, "r2scan_rvv10_gap_without_spin_orbit_coupling_eV": 4.43, "spin_orbit_coupling_included": false, "bare_ionisation_energy_eV": 6.19, "bare_electron_affinity_eV": 0.59}, "fit": "1 cell of Ca₄Al₆O₁₃(100) on 1 of KGa₃(112), with [001] along [11-1], in 74.6 Å² and 187 atoms; the film is strained by −0.5% and −2.9% in the plane and +1.7% along its normal", "values": {"valence_offset_eV": -4.51, "conduction_offset_eV": 0.57, "work_of_separation_J_per_m2": 0.82, "shortest_distance_across_A": 1.93, "interface_dipole_eV": -1.97, "alignment": "straddling (type I), with the lower conduction edge in KGa₃ and the higher valence edge in KGa₃"}, "standard_errors": {}, "definitions": {"valence_offset_eV": "The film's valence edge less the substrate's.", "conduction_offset_eV": "The film's conduction edge less the substrate's.", "work_of_separation_J_per_m2": "The energy to part the interface into two relaxed slabs, with the film still strained.", "shortest_distance_across_A": "The shortest distance between an atom of the substrate and one of the film.", "interface_dipole_eV": "How far joining raises the film's levels against the substrate's, from where a common vacuum level puts them."}, "search": ["the learned potential PET-MAD, with D3's dispersion, relaxed 32 placings, and has a work of separation of 0.93 J/m² for this one", "KGa₃ ends, before relaxing and in one cell of its face, in Ga, Ga at 0.5 Å, KGa at 0.9 Å, Ga at 1.5 Å (the cut goes through a plane of Ga₂, and leaves it partly filled, with Ga)", "Ca₄Al₆O₁₃ ends, before relaxing and in one cell of its face, in CaO, Al at 1.0 Å, CaO₃ at 1.9 Å, O₂ at 2.4 Å (the cut goes through a plane of Ca₂O₄, and leaves it partly filled, with CaO)"], "other_endings": [], "bonding": "shortest distance across 1.93 Å (O–Ga, the film's atom first); contacts within 1.17 times their covalent radii and 0.7 Å of both atoms' shortest: O–Ga 1.3 per nm² at 1.93 Å, O–K 5.4 per nm² at 2.53–2.96 Å, Al–Ga 1.3 per nm² at 2.73 Å, Ca–Ga 2.7 per nm² at 3.02–3.26 Å, Al–K 1.3 per nm² at 3.22 Å, Ca–K 1.3 per nm² at 3.60 Å", "structure": {"cell_A": [[8.534, 0.0, 0.0], [0.0, 8.739, 0.0], [0.0, 0.0, 60.48]], "symbols": "Ga Ga K Ga Ga K Ga Ga Ga K Ga Ga Ga Ga K Ga Ga K Ga Ga Ga K Ga Ga Ga Ga K Ga Ga K Ga Ga Ga K Ga Ga Ga Ga K Ga Ga K Ga Ga Ga K Ga Ga Ga Ga K Ga Ga K Ga Ga Ga K Ga Ga Ga Ga K Ga Ga K Ga Ga Ga K Ga Ga O Ca Al Ca O O O O O Al Al Al Al O O O O O O O Ca Ca Al Al Ca Ca O O O O O O Al Al Al Al O O O O O O O Ca Ca Al Al Ca Ca O O O O O O Al Al Al Al O O O O O O O Ca Ca Al Al Ca Ca O O O O O O Al Al Al Al O O O O O O O Ca Ca Al Al Ca Ca O O O O O O Al Al Al Al O O O O O O Ca Al Ca O", "substrate_atoms": 72, "positions_from_the_learned_potential_A": [[2.96, 5.06, 7.31], [1.63, 7.28, 7.88], [3.1, 1.65, 7.84], [0.59, 4.92, 8.4], [3.98, 7.16, 8.77], [5.92, 4.33, 8.76], [5.93, 8.63, 9.12], [8.1, 7.51, 9.27], [2.68, 5.32, 10.07], [0.11, 2.16, 10.1], [1.94, 7.78, 10.55], [0.24, 5.7, 10.87], [5.17, 1.27, 11.01], [3.61, 3.45, 11.53], [5.41, 6.44, 11.97], [2.81, 0.91, 12.01], [6.07, 2.99, 12.52], [8.12, 0.0, 12.86], [8.12, 4.37, 12.86], [1.61, 3.03, 13.21], [4.87, 0.9, 13.75], [2.3, 6.55, 13.79], [4.15, 3.47, 14.18], [2.48, 1.34, 14.66], [7.46, 5.71, 14.81], [5.79, 7.84, 15.3], [7.64, 2.18, 15.69], [5.07, 5.27, 15.72], [8.33, 7.4, 16.26], [1.82, 4.37, 16.61], [1.82, 0.0, 16.61], [3.85, 7.4, 16.96], [7.1, 5.27, 17.5], [4.53, 2.18, 17.54], [6.39, 7.84, 17.93], [4.72, 5.71, 18.42], [1.16, 1.34, 18.56], [8.02, 3.47, 19.05], [1.35, 6.55, 19.44], [7.31, 0.9, 19.47], [2.03, 3.03, 20.02], [4.06, 0.0, 20.37], [4.06, 4.37, 20.37], [6.09, 3.03, 20.71], [0.81, 0.9, 21.26], [6.77, 6.55, 21.29], [0.09, 3.47, 21.68], [6.96, 1.34, 22.17], [3.4, 5.71, 22.32], [1.73, 7.84, 22.8], [3.58, 2.18, 23.19], [1.02, 5.27, 23.23], [4.27, 7.4, 23.77], [6.37, 4.32, 24.21], [6.33, 0.01, 24.17], [8.36, 7.35, 24.48], [3.08, 5.23, 24.96], [0.58, 2.05, 24.92], [2.31, 7.81, 25.45], [0.73, 5.62, 25.94], [5.65, 1.35, 26.18], [4.03, 3.42, 26.57], [5.4, 6.62, 26.83], [3.23, 0.88, 26.99], [6.44, 3.12, 27.73], [0.01, 0.1, 27.88], [0.17, 4.01, 27.68], [2.21, 2.86, 28.38], [5.28, 0.53, 28.65], [2.52, 5.32, 30.77], [4.59, 3.08, 29.44], [2.9, 0.78, 29.72], [6.18, 0.87, 53.17], [5.94, 3.08, 53.0], [7.71, 0.36, 52.6], [5.32, 7.42, 51.95], [5.3, 5.05, 51.94], [7.61, 7.51, 52.01], [0.47, 1.33, 52.13], [7.28, 3.29, 51.36], [1.39, 5.87, 51.48], [0.04, 6.74, 50.76], [2.09, 4.71, 50.5], [0.07, 2.32, 50.76], [6.34, 4.57, 50.6], [4.63, 8.53, 50.26], [1.4, 3.23, 50.05], [7.44, 5.71, 49.87], [5.48, 3.74, 49.32], [3.07, 5.31, 49.24], [7.89, 1.47, 49.38], [0.76, 7.74, 49.51], [2.99, 7.6, 49.18], [5.62, 1.45, 49.19], [0.04, 0.16, 48.43], [4.3, 4.49, 48.29], [1.3, 3.15, 47.65], [7.29, 5.84, 47.59], [1.24, 0.94, 47.41], [7.44, 8.07, 47.39], [3.51, 3.25, 47.36], [5.09, 5.7, 47.34], [3.09, 7.67, 46.95], [5.54, 1.33, 46.95], [4.36, 2.33, 46.14], [6.46, 0.08, 46.14], [4.27, 6.66, 46.14], [2.17, 0.17, 46.15], [0.05, 4.49, 46.14], [5.49, 7.61, 45.34], [3.14, 1.38, 45.33], [1.29, 8.12, 44.86], [7.34, 0.88, 44.86], [3.48, 5.66, 44.93], [5.14, 3.34, 44.94], [7.35, 3.11, 44.74], [1.27, 5.88, 44.74], [4.31, 4.5, 43.92], [0.05, 0.12, 43.9], [5.63, 7.57, 43.08], [3.0, 1.42, 43.07], [5.45, 5.34, 42.89], [3.18, 3.65, 42.89], [7.85, 7.6, 42.95], [0.78, 1.39, 42.95], [7.36, 3.3, 42.49], [1.27, 5.7, 42.48], [0.09, 6.7, 41.67], [2.19, 4.45, 41.68], [8.53, 2.29, 41.67], [6.44, 4.54, 41.68], [4.31, 0.13, 41.68], [1.22, 3.24, 40.87], [7.41, 5.75, 40.87], [5.56, 3.75, 40.4], [3.07, 5.25, 40.39], [7.75, 1.29, 40.47], [0.87, 7.71, 40.47], [3.08, 7.48, 40.28], [5.54, 1.51, 40.27], [0.05, 0.13, 39.45], [4.31, 4.49, 39.43], [1.36, 3.2, 38.61], [7.26, 5.79, 38.61], [1.18, 0.97, 38.42], [7.44, 8.02, 38.42], [3.58, 3.23, 38.49], [5.05, 5.76, 38.48], [3.09, 7.67, 38.02], [5.54, 1.33, 38.02], [4.36, 2.33, 37.2], [6.46, 0.08, 37.21], [4.27, 6.66, 37.21], [2.17, 0.17, 37.22], [0.05, 4.49, 37.21], [5.49, 7.61, 36.41], [3.14, 1.38, 36.4], [1.38, 8.3, 35.74], [7.39, 0.99, 36.01], [3.51, 5.7, 35.9], [5.17, 3.37, 36.05], [7.37, 3.25, 35.66], [1.24, 5.99, 36.02], [4.16, 4.31, 34.98], [8.5, 0.24, 34.92], [5.57, 7.13, 34.22], [3.0, 0.94, 34.23], [5.21, 4.9, 33.73], [2.92, 3.33, 34.24], [7.82, 7.53, 34.2], [0.52, 1.78, 33.96], [6.77, 2.75, 32.49], [0.44, 4.89, 34.2], [8.49, 6.28, 33.13], [1.36, 3.51, 33.61], [8.38, 2.1, 32.22], [6.02, 4.34, 32.29], [4.65, 0.03, 33.21], [1.06, 3.31, 31.92], [7.19, 5.68, 32.1], [5.17, 4.39, 30.73], [8.17, 0.61, 31.39], [1.26, 7.09, 32.32], [5.79, 0.8, 31.62], [0.82, 8.1, 30.96], [7.13, 5.76, 29.88], [0.26, 7.09, 29.68]], "relaxed_positions_A": [[2.96, 5.06, 7.31], [1.63, 7.28, 7.88], [3.1, 1.65, 7.84], [0.59, 4.92, 8.4], [3.98, 7.16, 8.77], [5.92, 4.33, 8.76], [5.93, 8.63, 9.12], [8.1, 7.51, 9.27], [2.68, 5.32, 10.07], [0.11, 2.16, 10.1], [1.94, 7.78, 10.55], [0.24, 5.7, 10.87], [5.17, 1.27, 11.01], [3.61, 3.45, 11.53], [5.41, 6.44, 11.97], [2.81, 0.91, 12.01], [6.07, 2.99, 12.52], [8.12, 0.0, 12.86], [8.12, 4.37, 12.86], [1.61, 3.03, 13.21], [4.87, 0.9, 13.75], [2.3, 6.55, 13.79], [4.15, 3.47, 14.18], [2.48, 1.34, 14.66], [7.46, 5.71, 14.81], [5.79, 7.84, 15.3], [7.64, 2.18, 15.69], [5.07, 5.27, 15.72], [8.33, 7.4, 16.26], [1.82, 4.37, 16.61], [1.82, 0.0, 16.61], [3.85, 7.4, 16.96], [7.1, 5.27, 17.5], [4.53, 2.18, 17.54], [6.39, 7.84, 17.93], [4.72, 5.71, 18.42], [1.16, 1.34, 18.56], [8.02, 3.47, 19.05], [1.35, 6.55, 19.44], [7.31, 0.9, 19.47], [2.03, 3.03, 20.02], [4.06, 0.0, 20.37], [4.06, 4.37, 20.37], [6.09, 3.03, 20.71], [0.81, 0.9, 21.26], [6.77, 6.55, 21.29], [0.09, 3.47, 21.68], [6.96, 1.34, 22.17], [3.4, 5.71, 22.32], [1.73, 7.84, 22.8], [3.58, 2.18, 23.19], [1.02, 5.27, 23.23], [4.27, 7.4, 23.77], [6.33, 4.29, 24.18], [6.31, 0.03, 24.16], [8.32, 7.35, 24.49], [3.03, 5.22, 25.0], [0.57, 2.03, 24.92], [2.33, 7.8, 25.44], [0.64, 5.6, 25.92], [5.6, 1.35, 26.14], [3.97, 3.41, 26.6], [5.51, 6.57, 26.74], [3.19, 0.83, 27.06], [6.46, 3.07, 27.72], [-0.02, 0.05, 27.89], [0.14, 3.98, 27.69], [2.18, 2.86, 28.43], [5.23, 0.45, 28.66], [2.47, 5.37, 30.69], [4.6, 3.14, 29.42], [2.81, 0.84, 29.78], [6.19, 0.88, 53.16], [5.94, 3.09, 52.99], [7.71, 0.38, 52.59], [5.32, 7.44, 51.94], [5.3, 5.07, 51.93], [7.61, 7.52, 52.0], [0.47, 1.34, 52.12], [7.28, 3.3, 51.35], [1.4, 5.89, 51.47], [0.05, 6.75, 50.76], [2.1, 4.73, 50.49], [0.07, 2.33, 50.75], [6.34, 4.58, 50.59], [4.63, 8.54, 50.25], [1.4, 3.25, 50.05], [7.45, 5.73, 49.86], [5.48, 3.76, 49.31], [3.07, 5.33, 49.24], [7.89, 1.48, 49.37], [0.76, 7.76, 49.5], [2.99, 7.62, 49.17], [5.63, 1.47, 49.19], [0.05, 0.18, 48.42], [4.3, 4.51, 48.29], [1.3, 3.17, 47.64], [7.29, 5.85, 47.58], [1.24, 0.95, 47.4], [7.44, 8.09, 47.38], [3.51, 3.27, 47.36], [5.1, 5.71, 47.33], [3.09, 7.68, 46.94], [5.54, 1.34, 46.94], [4.36, 2.35, 46.13], [6.46, 0.1, 46.14], [4.27, 6.68, 46.13], [2.17, 0.19, 46.14], [0.05, 4.51, 46.13], [5.49, 7.62, 45.33], [3.14, 1.4, 45.33], [1.29, 8.13, 44.85], [7.34, 0.89, 44.85], [3.49, 5.67, 44.93], [5.14, 3.35, 44.93], [7.35, 3.13, 44.74], [1.27, 5.9, 44.73], [4.32, 4.51, 43.91], [0.05, 0.14, 43.89], [5.63, 7.58, 43.07], [3.0, 1.44, 43.07], [5.45, 5.36, 42.88], [3.18, 3.67, 42.88], [7.85, 7.61, 42.94], [0.78, 1.4, 42.94], [7.36, 3.31, 42.48], [1.28, 5.71, 42.47], [0.1, 6.72, 41.66], [2.19, 4.47, 41.67], [8.54, 2.31, 41.67], [6.44, 4.56, 41.67], [4.32, 0.14, 41.67], [1.23, 3.25, 40.86], [7.41, 5.77, 40.86], [5.56, 3.76, 40.39], [3.07, 5.26, 40.39], [7.75, 1.3, 40.46], [0.88, 7.72, 40.46], [3.09, 7.5, 40.27], [5.54, 1.53, 40.27], [0.05, 0.14, 39.44], [4.32, 4.51, 39.43], [1.36, 3.21, 38.6], [7.27, 5.81, 38.6], [1.19, 0.99, 38.42], [7.45, 8.04, 38.41], [3.58, 3.24, 38.48], [5.05, 5.77, 38.47], [3.09, 7.68, 38.01], [5.54, 1.34, 38.01], [4.36, 2.35, 37.2], [6.46, 0.1, 37.21], [4.27, 6.68, 37.2], [2.17, 0.19, 37.21], [0.05, 4.51, 37.2], [5.49, 7.62, 36.4], [3.14, 1.4, 36.4], [1.38, 8.31, 35.75], [7.4, 1.0, 36.01], [3.5, 5.7, 35.92], [5.18, 3.39, 36.06], [7.37, 3.26, 35.62], [1.24, 6.0, 35.98], [4.16, 4.33, 34.99], [8.51, 0.26, 34.92], [5.59, 7.14, 34.19], [3.0, 0.95, 34.21], [5.22, 4.92, 33.75], [2.92, 3.34, 34.26], [7.84, 7.52, 34.24], [0.52, 1.79, 33.96], [6.76, 2.78, 32.49], [0.43, 4.89, 34.19], [8.49, 6.3, 33.13], [1.37, 3.53, 33.6], [8.37, 2.12, 32.21], [6.01, 4.37, 32.29], [4.68, 0.08, 33.23], [1.05, 3.33, 31.92], [7.18, 5.72, 32.11], [5.16, 4.43, 30.74], [8.15, 0.6, 31.44], [1.28, 7.11, 32.36], [5.78, 0.84, 31.6], [0.84, 8.13, 30.99], [7.1, 5.82, 29.88], [0.27, 7.09, 29.74]], "largest_force_eV_per_A": 0.022}, "notes_on_the_results": {"warnings": ["Alone, the slab of KGa₃ has states deep in its gap, as a face that isn't fully reconstructed does. Its bare levels, the dipole and the work may therefore be far from a real surface's, and so may the line-up where the crystals hardly bond.", "Ca₄Al₆O₁₃'s bare levels, and so the dipole, are those of its partly filled plane, and may be far from a real surface's. So may the line-up, where the crystals hardly bond.", "The joined cell has next to no gap in r²SCAN, so the offsets depend on how the states there are filled.", "The joined cell has rearranged, moving an atom of K in KGa₃ by 2.2 Å and an atom of O in Ca₄Al₆O₁₃ by 1.7 Å, and another search could end elsewhere.", "Alone, the slab of Ca₄Al₆O₁₃ has rearranged, moving an atom of Ca by 1.7 Å. Its bare levels are that slab's, and the work is measured against it."]}, "run_times": ["structure search with the learned potential PET-MAD and D3 (187 atoms): 730 s on 16 vCPUs (AMD EPYC).", "r²SCAN+rVV10 potentials and edges of a bulk crystal in our DFT code, 2 runs (12 to 23 atoms): 21 to 23 s each on 16 vCPUs (Intel Xeon).", "HSE06 band edges of a bulk crystal in our DFT code, 2 runs (12 to 23 atoms): 25 to 90 s each on 16 vCPUs (AMD EPYC, Intel Xeon).", "r²SCAN+rVV10 relaxation of a slab in our DFT code, 3 runs (72 to 187 atoms): 99 to 552 s each on 16 vCPUs (AMD EPYC, Intel Xeon).", "r²SCAN+rVV10 single point of a slab in our DFT code (187 atoms): 355 s on 60 vCPUs (Intel Xeon).", "r²SCAN+rVV10 single point of a slab in our DFT code, 2 runs (72 to 115 atoms): 85 s each on 16 vCPUs (AMD EPYC)."]}